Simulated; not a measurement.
{"property": "cleavage with guests", "host": "Si3N4", "host_structure": "β-Si3N4-type", "plane": "(1 0 -1 0)", "guest": "H between sites", "coverage": "4.53 per nm², which is 1 in 1 of the plane's own cells", "series": ["The cleavage of β-Si3N4-type Si3N4 on (1 0 -1 0), with guests between sites, 1 in 1 cell", "The cleavage of β-Si3N4-type Si3N4 on (1 0 -1 0), with H between sites"], "definition": "The guests lie in an ordered sheet at the cut. The work of separation is the energy to part the crystal at a cut, per unit area, and so is the sum of the two new faces' energies. The rigid one moves the two sides apart with no atom relaxed, and the traction is its slope with the opening. The relaxed work's change for each guest is the guest's energy on the new face less that in the crystal, which is the segregation energy in Rice and Wang's theory of embrittlement. A negative one weakens the crystal. The number of guests is fixed, as in a fast fracture, and every cell is neutral. The relaxed work takes them from their lowest form in the crystal to their lowest on a face, and the rigid one parts the crystal as it has relaxed around them. The rigid values are those of one cut. The cut one layer further along, or one that leaves the guests on the other half, can be weaker. Other defects of the same atoms in the crystal, such as a guest on a host atom's site, with that atom pushed out, weren't searched, and may be lower. The z axis is the plane's normal, so a slab's upper face is (1 0 -1 0).", "method": "r²SCAN in VASP 6.6.1 (a patched build), on 28 sites that are 13.2 Å thick, in a cell of 2.90 × 7.60 Å, with about 12.5 Å of vacuum once they're apart. The learned potential PET-MAD ranked the plane's cuts, of which r²SCAN's lowest was taken, and searched the clean faces for a reconstruction in this cell. It then relaxed the guest from a grid over the faces and from just under them, and from the crystal's empty spheres and bonds near the cut, in 277 relaxations. r²SCAN relaxed the lowest forms, and every value and structure here is DFT's. In the crystal the plane's lattice and the cell's lean were held, and its height relaxed on the coarser mesh, so the traction at no opening isn't quite zero. Moments were tried with the guest in the crystal and on a face. Proposed forms in which a layer peels off were left out, since in a metastable crystal they begin another phase. So were clean faces on which the search's heat or hard shakes had put an atom on another element's site, or sunk one metal below another, which takes diffusion. The slab's middle, with 8 of its atoms, was held as in the crystal. The rest was relaxed on 8 k-points, and the energy is on 32 k-points, with Gaussian smearing of 0.07 eV and, where its faces differ, a dipole correction. A relaxation had that only if the slab has a gap and its two vacuum levels differ by over 1 eV. The closed cell has the same points in the plane, and its cut was opened by lengthening its third vector, with fewer points along that as it opens. All values are from plane waves to 600 eV and the PAW datasets Si, N_GW_new and H_GW. Stresses were corrected for the basis's Pulay stress. Moments, parallel on each face, were tried on the atoms that lose bonds, in the rigid cut and in any low slab with a gap under 0.6 eV. A magnetic state is given if it's over 4 meV lower, so where moments are just setting in, a traction can be too high by a few per cent of the peak. PBEsol and r²SCAN+rVV10 repeated the key energies, and the traction at r²SCAN's peak, as single points on its structures, strained to their own lattices, but for r²SCAN+rVV10, which is on r²SCAN's. HSE06 repeated the relaxed work on the unstrained structures and 10 k-points, with r²SCAN's change to the finer mesh added. The other functionals had the starting moments of r²SCAN's magnetic states, and tried no others. Bader's charges are from critic2. Neighbours are listed out to 2.11 Å, or to 1.22 times the nearest one's distance if that is more, and gaps are those on the k-mesh. There is no spin–orbit coupling, zero-point motion or temperature.", "known_errors": "Values of this sort haven't been checked against measurements. In a few tests, a finer k-mesh, a thicker slab or single points in a second code, our DFT code, moved a guest's change in the relaxed work by about 0.01 eV, or under 1% of its cell's work. A harder search of 9 random cases moved none by over 0.01 eV. Those forms are included, but a face, or a guest on a site, may have a lower one too. The changes in the rigid work and the traction depend far more on the guest's form, and on how it lies to the cut: with N in AlN, two equally low forms give the first as 0.0 and −1.0 eV. ", "doubts": ["Some of these results are doubtful; see the notes after them."], "change_in_the_relaxed_work_eV_per_guest": {"r2SCAN": -3.5, "PBEsol": -3.29, "r2SCAN+rVV10": -3.4, "HSE06": -3.65}, "agreement_on_that_change": "The methods agree on the sign. They span 0.36 eV, or 10% of their mean size.", "change_in_the_relaxed_work_percent": {"r2SCAN": -51.6, "PBEsol": -51.6, "r2SCAN+rVV10": -46.6, "HSE06": -55.0}, "change_in_the_rigid_work_eV_per_guest": {"r2SCAN": 0.03, "PBEsol": -0.03, "r2SCAN+rVV10": 0.0}, "change_in_the_peak_traction_percent": {"r2SCAN": -0.1, "PBEsol": -0.1, "r2SCAN+rVV10": -0.1}, "agreement_on_the_traction's_change": "Every method is within 1.5 percentage points of zero.", "relaxed_work_of_separation_J_per_m2": {"with_guests": {"r2SCAN": 2.38, "PBEsol": 2.23, "r2SCAN+rVV10": 2.82, "HSE06": 2.17}, "clean": {"r2SCAN": 4.92, "PBEsol": 4.6, "r2SCAN+rVV10": 5.28, "HSE06": 4.81}}, "peak_traction_GPa": {"with_guests": {"r2SCAN": 56.4, "PBEsol": 53.8, "r2SCAN+rVV10": 57.4}, "clean": {"r2SCAN": 56.5, "PBEsol": 53.8, "r2SCAN+rVV10": 57.5}}, "cut": {"bonds_broken_in_the_cell": "2 Si–N of 1.73 Å", "outermost_atoms": "1 Si on both faces", "gap_between_its_atomic_planes_ang": 1.24}, "perfect_crystal_r2SCAN": {"space_group": "P6_3/m (176)", "conventional_cell_to_which_the_indices_refer": {"a_ang": 7.603, "c_ang": 2.904, "gamma": 120.0}, "gap_eV": 4.99, "atoms": [{"element": "Si", "neighbours_ang": "4 N at 1.733", "bader_charge_e": 3.11}, {"element": "N", "neighbours_ang": "3 Si at 1.729", "bader_charge_e": -2.33}, {"element": "N", "neighbours_ang": "3 Si at 1.735", "bader_charge_e": -2.33}]}, "guest_in_the_crystal_r2SCAN": {"distance_from_the_cut's_middle_ang": 3.3, "neighbours_ang": "3 N at 2.439, 2 Si at 2.681, 1 Si at 2.690, 2 N at 2.798, 3 N at 2.810, 1 N at 2.820, 2 H at 2.904", "bader_charge_e": -0.04, "moment_muB": 0.37, "expansion_along_the_normal_ang": 0.02, "gap_eV": 2.53, "starts_on_the_coarser_mesh": [{"start": "one of the search's", "energy_eV": 1.8, "distance_from_the_cut's_middle_ang": 1.05, "neighbours_ang": "1 N at 1.082, 1 N at 1.838"}, {"start": "one of the search's", "energy_eV": 1.34, "distance_from_the_cut's_middle_ang": 2.87, "neighbours_ang": "1 N at 1.071"}, {"start": "one of the search's", "energy_eV": 1.87, "distance_from_the_cut's_middle_ang": 0.38, "neighbours_ang": "1 N at 1.066"}, {"start": "a trial of moments on every atom", "energy_eV": 1.1, "distance_from_the_cut's_middle_ang": 2.83, "neighbours_ang": "1 N at 1.040", "moment_muB": 0.03}, {"start": "the largest empty sphere, with a moment", "energy_eV": 0.01, "distance_from_the_cut's_middle_ang": 3.3, "neighbours_ang": "6 N at 2.529, 6 Si at 2.785, 2 H at 2.904", "moment_muB": 0.37}, {"start": "a shake of the best", "ended": "as the one given"}], "structure": {"cell_ang": [[2.904, 0.0, 0.0], [0.0, 7.603, 0.0], [0.0, 0.0, 13.188]], "atoms_ang": ["Si -0.749 4.011 0.618", "N -2.202 -0.002 1.094", "N -2.202 4.819 1.114", "N -0.749 2.428 1.324", "Si -2.202 1.590 1.771", "Si -2.202 -1.382 2.135", "N -0.749 -1.412 3.084", "N -2.202 1.409 3.496", "Si -0.750 1.382 4.445", "Si -0.750 -1.595 4.808", "N -2.202 -2.429 5.262", "N -0.750 -4.820 5.467", "N -0.750 -0.003 5.481", "Si -2.202 -4.013 5.969", "Si -0.750 0.215 7.193", "N -2.202 -3.799 7.687", "N -2.202 1.038 7.672", "N -0.749 -1.369 7.910", "Si -2.202 -2.208 8.364", "Si -2.202 -5.182 8.728", "N -0.749 -5.214 9.683", "N -2.202 -2.424 10.090", "Si -0.750 -2.427 11.044", "Si -0.750 -5.388 11.413", "N -2.202 -6.212 11.887", "N -0.749 -8.624 12.064", "N -0.750 -3.799 12.089", "Si -2.201 -7.813 12.564", "H 0.717 0.003 9.883"]}}, "guest_on_a_face_r2SCAN": {"face": "upper", "height_over_the_host's_outermost_atom_ang": 0.4, "neighbours_ang": "1 N at 1.009", "bader_charge_e": 0.44, "moment_muB": 0.0, "slab_gap_eV": 1.31, "ionisation_energy_of_the_highest_filled_level_which_may_be_a_surface_state_eV": {"upper_face": 3.98, "lower_face": 5.32}, "moment_muB_per_cell": 1.0, "starts_on_the_coarser_mesh": [{"start": "one of the search's", "energy_eV": 0.46, "face": "upper", "height_over_the_host's_outermost_atom_ang": 0.37, "neighbours_ang": "1 N at 1.009"}, {"start": "one of the search's", "energy_eV": 0.46, "face": "upper", "height_over_the_host's_outermost_atom_ang": 0.38, "neighbours_ang": "1 N at 1.009"}, {"start": "one of the search's", "energy_eV": 0.88, "face": "upper", "height_over_the_host's_outermost_atom_ang": 1.47, "neighbours_ang": "1 Si at 1.475"}, {"start": "one of the search's", "energy_eV": 1.09, "face": "upper", "height_over_the_host's_outermost_atom_ang": 1.46, "neighbours_ang": "1 Si at 1.474"}, {"start": "a trial of moments", "ended": "as the one given"}, {"start": "a trial of moments", "energy_eV": 0.0}, {"start": "a trial of moments", "energy_eV": 0.78, "face": "upper", "height_over_the_host's_outermost_atom_ang": 1.47, "neighbours_ang": "1 Si at 1.474", "moment_muB": 0.0}, {"start": "a trial of moments", "energy_eV": 0.95, "face": "upper", "height_over_the_host's_outermost_atom_ang": 1.46, "neighbours_ang": "1 Si at 1.474", "moment_muB": 0.0}, {"start": "a trial of moments on every atom", "energy_eV": 0.95, "face": "upper", "height_over_the_host's_outermost_atom_ang": 1.46, "neighbours_ang": "1 Si at 1.474", "moment_muB": 0.0}, {"start": "a shake of the best", "energy_eV": 0.0}], "structure": {"cell_ang": [[2.904, 0.0, 0.0], [0.0, 7.603, 0.0], [0.0, 0.0, 24.4]], "atoms_ang": ["Si -2.179 5.274 7.859", "N -2.179 -1.103 6.541", "N -2.179 3.726 7.556", "N -0.727 1.344 6.906", "Si -2.179 2.116 7.557", "Si -3.632 -0.333 6.938", "N -0.727 -1.553 8.638", "N -2.179 1.387 9.174", "Si -0.727 1.387 10.090", "Si -0.726 -1.582 10.440", "N -2.178 -2.427 10.893", "N -0.726 -4.820 11.099", "N -0.726 0.000 11.119", "Si -2.178 -4.012 11.597", "Si -0.726 0.210 12.835", "N -2.178 -3.802 13.314", "N -2.178 1.018 13.333", "N -0.726 -1.375 13.539", "Si -2.179 -2.208 13.991", "Si -2.174 -5.185 14.354", "N -0.721 -5.226 15.307", "N -2.185 -2.365 15.714", "Si -0.731 -2.425 16.667", "Si -0.724 -5.415 17.033", "N -2.176 -6.248 17.503", "N -0.732 -8.656 17.734", "N -0.718 -3.824 17.646", "Si -2.183 -7.832 18.220", "H 1.980 3.913 18.625"]}}, "clean_slab_r2SCAN": {"slab_gap_eV": 3.32, "ionisation_energy_of_the_highest_filled_level_which_may_be_a_surface_state_eV": 5.31, "largest_move_from_the_crystal's_sites_ang": 2.51}, "rigid_opening_with_guests_r2SCAN": {"columns": ["opening_ang", "energy_J_per_m2", "traction_GPa", "gap_eV", "largest_moment_muB"], "rows": ["0 | 0.0 | -0.01 | 2.53 | 0.37", "0.25 | 0.761 | 49.4 | 2.22 | 0.37", "0.45 | 1.844 | 56.4 | 1.76 | 0.37", "0.65 | 2.949 | 53.1 | 1.37 | 0.37", "0.9 | 4.174 | 44.5 | 0.85 | 0.36", "1.4 | 5.908 | 21.7 | 0.0 | 0.36", "2.2 | 6.869 | 5.16 | 0.0 | 0.36", "apart | 6.902 | – | 0.0 | 0.36"]}, "rigid_opening_clean_r2SCAN": {"columns": ["opening_ang", "energy_J_per_m2", "traction_GPa", "gap_eV", "largest_moment_muB"], "rows": ["0 | 0.0 | 0.0 | 5.0 | –", "0.25 | 0.762 | 49.4 | 4.58 | –", "0.45 | 1.846 | 56.5 | 3.63 | –", "0.65 | 2.952 | 53.2 | 2.51 | –", "0.9 | 4.179 | 44.6 | 1.27 | –", "1.4 | 5.905 | 20.5 | 0.0 | 0.21", "2.2 | 6.644 | 3.57 | 0.0 | 0.42", "apart | 6.879 | – | 0.0 | 0.46"]}, "notes_on_the_results": {"doubts": ["From either of two starts, a single point for PBEsol's value kept under half the moments of the state that it repeats, so it may be another magnetic state's.", "From either of two starts, a single point for r²SCAN+rVV10's value kept under half the moments of the state that it repeats, so it may be another magnetic state's.", "The clean slab's relaxation reaches its held middle, whose bonds changed by up to 0.4% and whose forces reach 0.7 eV/Å. So a thicker slab may give a lower work.", "In the crystal the guest lies 3.3 Å from this cut, so it changes the rigid work and the traction only indirectly."]}, "run_times": ["r²SCAN relaxation of the crystal, in VASP (14 atoms): 213 s on 32 vCPUs (AMD EPYC).", "a search of cuts and their faces on the learned potential PET-MAD (28 atoms): 405 s on 16 vCPUs (AMD EPYC).", "r²SCAN relaxation of a slab, in VASP, 17 runs (28 to 29 atoms): 98 to 3,102 s each on 16 vCPUs (AMD EPYC, Intel Xeon).", "r²SCAN relaxation of a slab, from a shake, in VASP, 2 runs (28 to 29 atoms): 379 to 942 s each on 16 vCPUs (AMD EPYC, Intel Xeon).", "a search of faces in a wider cell on the learned potential PET-MAD (28 atoms): 231 s on 16 vCPUs (AMD EPYC).", "a search of a guest's sites on the learned potential PET-MAD (28 atoms): 274 s on 16 vCPUs (AMD EPYC).", "r²SCAN single point of the closed cell, in VASP, 5 runs (28 to 29 atoms): 65 to 546 s each on 16 vCPUs (AMD EPYC, Intel Xeon).", "r²SCAN single point of a slab, in VASP, 7 runs (28 to 29 atoms): 117 to 4,475 s each on 16 vCPUs (AMD EPYC, Intel Xeon).", "r²SCAN single point of a partly opened cut, in VASP, 12 runs (28 to 29 atoms): 216 to 2,743 s each on 16 vCPUs (AMD EPYC, Intel Xeon).", "PBEsol relaxation of the crystal, in VASP (14 atoms): 52 s on 32 vCPUs (AMD EPYC).", "PBEsol single point of the closed cell, in VASP, 2 runs (28 to 29 atoms): 97 to 391 s each on 16 vCPUs (AMD EPYC).", "PBEsol single point of a slab, in VASP, 6 runs (28 to 29 atoms): 246 to 822 s each on 16 vCPUs (AMD EPYC, Intel Xeon).", "PBEsol single point of a partly opened cut, in VASP, 2 runs (28 to 29 atoms): 139 to 469 s each on 16 vCPUs (AMD EPYC).", "r²SCAN+rVV10 single point of the closed cell, in VASP, 2 runs (28 to 29 atoms): 207 to 731 s each on 16 vCPUs (AMD EPYC).", "r²SCAN+rVV10 single point of a slab, in VASP, 5 runs (28 to 29 atoms): 356 to 1,445 s each on 16 vCPUs (AMD EPYC, Intel Xeon).", "r²SCAN+rVV10 single point of a partly opened cut, in VASP, 2 runs (28 to 29 atoms): 205 to 714 s each on 16 vCPUs (AMD EPYC, Intel Xeon).", "HSE06 single point of the closed cell, in VASP, 2 runs (28 to 29 atoms): 401 to 1,130 s each on 32 vCPUs (AMD EPYC, Intel Xeon).", "HSE06 single point of a slab, in VASP, 2 runs (28 to 29 atoms): 888 to 1,349 s each on 32 vCPUs (AMD EPYC).", "a search of a guest's sites under the faces on the learned potential PET-MAD (28 atoms): 49 s on 16 vCPUs (AMD EPYC).", "r²SCAN trial of moments, in VASP, 2 runs (29 atoms): 245 to 2,111 s each on 16 vCPUs (AMD EPYC).", "a search of a guest's sites in the crystal on the learned potential PET-MAD (28 atoms): 85 s on 16 vCPUs (Intel Xeon).", "r²SCAN relaxation of the crystal with its guest, in VASP, 5 runs (29 atoms): 413 to 1,129 s each on 16 vCPUs (AMD EPYC, Intel Xeon).", "r²SCAN relaxation of the crystal with its guest, from a shake, in VASP (29 atoms): 1,866 s on 16 vCPUs (Intel Xeon)."]}